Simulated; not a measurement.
{"material": "Cmcm TiSi₂(001) on I-42d CuInSe₂(110)", "family": "metals on semiconductors and insulators", "design": {"substrate": "CuInSe2", "film": "TiSi2 Cmcm", "fit": 1}, "method": "One abrupt interface between two stoichiometric slabs in vacuum, at 0 K, with the film strained to the substrate. Indices are on the axes of each space group's standard setting. Each crystal was relaxed beforehand in r²SCAN+rVV10 in VASP. The learned potential PET-MAD ranked its faces and endings, and with D3 chose the arrangement, and but for magnetic metals and some other magnets set the film's thinning and inner displacements and each slab's far face, which DFT holds as they are. r²SCAN+rVV10 in our DFT code (PAW, 480 eV, dipole correction) relaxed up to 6 Å on each side of the interface, and the same atoms of each slab alone, for up to three pairs of endings. The values are those of the pair with the highest work of separation less the cost of its two cuts, which is the potential's less what the bare slabs gain in DFT. Band edges are those of the unstrained bulk crystals in HSE06, plus any spin–orbit shift from r²SCAN in VASP, lined up by the atoms' potentials in each slab's middle, and followed to the interface along any field there.", "check_against_measurements": {"summary": "The barriers were compared with published measurements on 249 pairs, whatever face was measured and with a pair's two barriers related by its measured gap, and were 0.45 eV off for electrons and 0.53 for holes (root mean square), with the largest misses on wide gaps. Their differences between two substrates under one metal beat predicting none, though for electrons only narrowly without the gaps of over 5 eV, but those between two metals on one substrate didn't: they were 0.44 eV off against 0.38, though 70% of those measured at 0.2 eV or more had the right sign. The works were compared with those of 62 pairs, mostly from liquid drops on ceramics or glass and then raised by 28% (the median by which the solid metals' calculated surface energies exceed their liquids' measured surface tensions), and were 0.76 J/m² too high on average, most of all on nitrides, SiC and diamond, and their differences were worse than predicting none (1.04 against 0.54 J/m²). The dipole is unchecked. Where two metals' barriers were calculated to differ by 0.65 eV or more, the measured difference was typically a third of that, so a ranking of metals is the calculation's, and may not hold in real contacts. The 25 electron barriers that were calculated at 0.6 eV or less, with 1.5 eV or more for holes, were 0.5 eV too low on average. About a fifth of the library was added after this comparison: most of its magnets, ordered alloys and semimetals, every crystal of over 24 atoms, and those with Pr, Nd or a noble gas. Eleven electron barriers with those metals, seven of them Cr's, were then 0.77 eV off, or 0.43 without Cr on BN, which was 2.2 eV too low. Three more were stopped unfinished.", "properties": {"electron barrier": {"bar": "missed, with an error in a change of substrate of 0.63 eV, against a bar of 0.40 and 1.31 for predicting no change", "least_change_taken_as_resolved": "0.65 eV"}, "hole barrier": {"bar": "missed, with an error in a change of substrate of 0.80 eV, against a bar of 0.40 and 1.71 for predicting no change", "least_change_taken_as_resolved": "0.8 eV"}}, "failed": {"a barrier's change between two metals on one substrate": "an error of 0.44 eV, against a bar of 0.40 and 0.38 for predicting no change", "work of separation": "an error in a change of 1.04 J/m², against a bar of 0.45 and 0.54 for predicting no change"}}, "warnings": ["Nothing tests whether the two crystals would react, or whether this interface could be grown. Other faces, endings or oxygen contents can give very different values."], "caution": "Some of these results are doubtful; see the notes after them.", "substrate": {"formula": "CuInSe2", "space_group": "I-42d", "lattice_lengths_A": [5.786, 5.786, 11.613], "face": "(110)", "cells_in_the_ending": 1, "outer_planes_before_relaxing": "CuInSe₂, CuInSe₂ at 2.2 Å", "hse06_gap_eV": 0.74, "r2scan_rvv10_gap_without_spin_orbit_coupling_eV": 0.03, "spin_orbit_coupling_included": true, "bare_ionisation_energy_eV": 5.55, "bare_electron_affinity_eV": 4.81}, "film": {"formula": "TiSi2", "space_group": "Cmcm", "lattice_lengths_A": [3.522, 13.501, 3.563], "face": "(001)", "cells_in_the_ending": 1, "outer_planes_before_relaxing": "TiSi₂, TiSi₂ at 1.8 Å", "note": "The lattice lengths are the unstrained crystal's, and the bare levels the strained film's.", "bare_work_function_eV": 4.51}, "fit": "2 cells of TiSi₂(001) on 1 of CuInSe₂(110), with [100] along [1-11], in 47.5 Å² and 86 atoms; the film is strained by +4.7% and −4.6% in the plane and −0.1% along its normal", "values": {"electron_barrier_eV": -0.39, "hole_barrier_eV": 1.14, "work_of_separation_J_per_m2": 1.13, "shortest_distance_across_A": 2.31, "interface_dipole_eV": 0.1}, "standard_errors": {"electron_barrier_eV": 0.39, "hole_barrier_eV": 0.39, "interface_dipole_eV": 0.39}, "definitions": {"electron_barrier_eV": "The substrate's conduction edge less the Fermi level.", "hole_barrier_eV": "The Fermi level less the substrate's valence edge.", "work_of_separation_J_per_m2": "The energy to part the interface into two relaxed slabs, with the film still strained.", "shortest_distance_across_A": "The shortest distance between an atom of the substrate and one of the film.", "interface_dipole_eV": "How far joining raises the film's levels against the substrate's, from where a common vacuum level puts them.", "standard_errors": "Rough allowances for tied endings, a field in a slab, charge in r²SCAN's bands or a semimetal's gap on the k-mesh. They aren't statistical, and leave out the method's own error."}, "search": ["the learned potential PET-MAD, with D3's dispersion, relaxed 32 placings, and has a work of separation of 1.40 J/m² for this one", "CuInSe₂ ends, before relaxing and in one cell of its face, in CuInSe₂, CuInSe₂ at 2.2 Å", "TiSi₂ ends, before relaxing and in one cell of its face, in TiSi₂, TiSi₂ at 1.8 Å"], "other_endings": [], "bonding": "shortest distance across 2.31 Å (Si–Se, the film's atom first); contacts within 1.17 times their covalent radii and 0.7 Å of both atoms' shortest: Si–Se 4.2 per nm² at 2.31–2.61 Å, Si–Cu 2.1 per nm² at 2.32 Å, Ti–Cu 4.2 per nm² at 2.62–2.96 Å, Ti–Se 6.3 per nm² at 2.68–2.83 Å, Ti–In 2.1 per nm² at 2.72 Å, Si–In 4.2 per nm² at 2.76–2.93 Å", "structure": {"cell_A": [[7.103, 0.0, 0.0], [-2.39, 6.689, 0.0], [0.0, 0.0, 48.0]], "symbols": "Se Cu In Se Se Cu In Se Se Cu In Se Se Cu In Se Se Cu In Se Se Cu In Se Se Cu In Se Se Cu In Se Se Cu In Se Se Cu In Se Se Cu In Se Ti Si Si Ti Si Si Ti Si Si Ti Si Si Ti Si Si Ti Si Si Ti Si Si Ti Si Si Ti Si Si Ti Si Si Ti Si Si Ti Si Si Ti Si Si Ti Si Si", "substrate_atoms": 44, "positions_from_the_learned_potential_A": [[4.72, 4.08, 7.4], [2.67, 3.07, 8.12], [-1.91, 6.52, 8.1], [2.55, 0.93, 7.23], [1.19, 4.34, 9.44], [3.31, 0.13, 9.34], [5.92, 3.27, 9.55], [5.73, 0.69, 9.68], [2.28, 0.76, 11.44], [4.7, 6.68, 11.55], [2.36, 3.38, 11.57], [4.8, 4.27, 11.7], [5.99, 0.94, 13.49], [-1.2, 3.34, 13.62], [3.55, -0.0, 13.62], [1.1, 4.08, 13.74], [4.65, 4.08, 15.54], [2.36, 3.34, 15.66], [0.0, 0.0, 15.66], [2.44, 0.94, 15.79], [1.24, 4.28, 17.58], [3.55, 0.0, 17.71], [5.91, 3.34, 17.71], [5.85, 0.74, 17.83], [2.29, 0.74, 19.63], [0.0, 0.0, 19.75], [2.36, 3.34, 19.75], [4.79, 4.28, 19.88], [5.99, 0.94, 21.68], [-1.2, 3.34, 21.8], [3.55, -0.0, 21.8], [1.1, 4.08, 21.92], [4.57, 4.07, 23.66], [2.3, 3.29, 23.83], [-2.32, 6.66, 23.78], [2.49, 0.92, 24.04], [1.11, 4.32, 25.64], [1.22, 6.68, 25.96], [5.78, 3.3, 25.81], [5.93, 0.68, 25.96], [3.22, 0.49, 28.33], [-0.13, 0.86, 28.07], [1.38, 3.13, 27.88], [4.87, 3.73, 28.26], [1.39, 1.52, 40.58], [0.87, 6.24, 40.77], [-0.46, 3.54, 40.61], [-0.74, 5.5, 38.86], [-0.34, 0.96, 38.86], [1.25, 3.5, 38.9], [1.4, 1.55, 37.07], [1.02, 6.05, 37.09], [-0.52, 3.52, 37.09], [-0.71, 5.48, 35.34], [-0.33, 0.96, 35.34], [1.22, 3.49, 35.34], [1.43, 1.53, 33.6], [1.02, 6.06, 33.58], [-0.55, 3.52, 33.59], [-0.76, 5.5, 31.87], [-0.34, 0.99, 31.83], [1.24, 3.46, 31.9], [1.43, 1.56, 30.09], [1.03, 5.57, 29.98], [-0.47, 3.58, 30.11], [4.95, 1.52, 40.58], [4.42, 6.24, 40.77], [3.09, 3.54, 40.61], [2.81, 5.5, 38.86], [3.21, 0.96, 38.86], [4.8, 3.5, 38.9], [4.95, 1.55, 37.07], [4.57, 6.05, 37.09], [3.03, 3.52, 37.09], [2.84, 5.48, 35.34], [3.22, 0.96, 35.34], [4.77, 3.49, 35.34], [4.94, 1.55, 33.57], [4.56, 6.07, 33.58], [3.04, 3.52, 33.59], [2.84, 5.5, 31.82], [3.25, 0.83, 31.73], [4.79, 3.51, 31.79], [4.93, 1.58, 30.04], [4.5, 6.24, 29.96], [2.95, 3.61, 30.13]], "relaxed_positions_A": [[4.72, 4.08, 7.4], [2.67, 3.07, 8.12], [-1.91, 6.52, 8.1], [2.55, 0.93, 7.23], [1.19, 4.34, 9.44], [3.31, 0.13, 9.34], [5.92, 3.27, 9.55], [5.73, 0.69, 9.68], [2.28, 0.76, 11.44], [4.7, 6.68, 11.55], [2.36, 3.38, 11.57], [4.8, 4.27, 11.7], [5.99, 0.94, 13.49], [-1.2, 3.34, 13.62], [3.55, 0.0, 13.62], [1.1, 4.08, 13.74], [4.65, 4.08, 15.54], [2.36, 3.34, 15.66], [0.0, 0.0, 15.66], [2.44, 0.94, 15.79], [1.24, 4.28, 17.58], [3.55, 0.0, 17.71], [5.91, 3.34, 17.71], [5.85, 0.74, 17.83], [2.29, 0.74, 19.63], [0.0, 0.0, 19.75], [2.36, 3.34, 19.75], [4.79, 4.28, 19.88], [5.99, 0.94, 21.68], [-1.2, 3.34, 21.8], [3.55, 0.0, 21.8], [1.1, 4.08, 21.92], [4.6, 4.07, 23.66], [2.33, 3.3, 23.82], [-2.32, 6.66, 23.8], [2.49, 0.93, 24.03], [1.18, 4.33, 25.64], [1.21, 6.69, 25.95], [5.86, 3.3, 25.79], [5.93, 0.67, 25.97], [3.21, 0.48, 28.32], [-0.08, 0.85, 28.08], [1.41, 3.11, 27.9], [4.82, 3.74, 28.18], [1.37, 1.53, 40.65], [0.84, 6.25, 40.84], [-0.48, 3.54, 40.68], [-0.76, 5.51, 38.92], [-0.37, 0.96, 38.93], [1.22, 3.5, 38.97], [1.38, 1.55, 37.14], [0.99, 6.05, 37.16], [-0.55, 3.53, 37.16], [-0.74, 5.49, 35.41], [-0.36, 0.97, 35.41], [1.19, 3.5, 35.41], [1.4, 1.53, 33.63], [0.98, 6.08, 33.63], [-0.59, 3.53, 33.63], [-0.79, 5.53, 31.89], [-0.36, 0.98, 31.84], [1.21, 3.46, 31.89], [1.44, 1.52, 30.11], [0.97, 5.61, 30.01], [-0.49, 3.6, 30.08], [4.92, 1.53, 40.65], [4.39, 6.25, 40.84], [3.07, 3.54, 40.68], [2.79, 5.51, 38.92], [3.19, 0.96, 38.93], [4.78, 3.5, 38.97], [4.93, 1.55, 37.14], [4.54, 6.05, 37.16], [3.0, 3.53, 37.16], [2.81, 5.49, 35.41], [3.19, 0.97, 35.41], [4.74, 3.5, 35.41], [4.93, 1.54, 33.6], [4.52, 6.09, 33.63], [3.0, 3.52, 33.61], [2.8, 5.5, 31.84], [3.25, 0.83, 31.75], [4.76, 3.52, 31.79], [4.93, 1.61, 30.03], [4.44, 6.22, 29.98], [2.94, 3.61, 30.14]], "largest_force_eV_per_A": 0.021}, "notes_on_the_results": {"known_limit": "The crystals have begun to react or mix, which the values include, where atoms have lost at least half of their shortest bonds to their own crystal and are bonded to the other: 2 Se of CuInSe₂ (from Cu to Si) and 1 Cu of CuInSe₂ (from Se to Si). Against measurements of liquid metals on crystals with a gap, this method's works of separation did worse than predicting no change. They are those of ideal, clean faces, and can be many times the measured ones, above all on diamond, SiC and nitrides. Our DFT code often warns that a k-mesh, which is shifted off Γ, lacks the crystal's symmetry. For 107 bulk crystals with that warning, the HSE06 gaps were within 0.1 eV of VASP's. Its effect on the slabs is untested.", "warnings": ["r²SCAN all but closes CuInSe₂'s gap, so its edges are less sure.", "The Fermi level has reached r²SCAN's own conduction band, whose carriers hold it back, so the barriers are less sure. The edges are read just behind the relaxed atoms.", "A negative barrier's size isn't reliable, since the edges were corrected after the charge had settled, and the k-mesh misses the band's extremum. It means that there is little or no barrier, and that the other is about the gap."]}, "run_times": ["structure search with the learned potential PET-MAD and D3 (86 atoms): 153 s on 16 vCPUs (AMD EPYC).", "r²SCAN+rVV10 potentials and edges of a bulk crystal in our DFT code (8 atoms): 10 s on 16 vCPUs (AMD EPYC).", "HSE06 band edges of a bulk crystal in our DFT code (8 atoms): 13 s on 16 vCPUs (AMD EPYC).", "r²SCAN+rVV10 relaxation of a slab in our DFT code, 3 runs (42 to 86 atoms): 49 to 350 s each on 16 vCPUs (AMD EPYC, Intel Xeon).", "r²SCAN+rVV10 single point of a slab in our DFT code, 3 runs (42 to 86 atoms): 35 to 291 s each on 16 vCPUs (AMD EPYC)."]}